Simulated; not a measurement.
{"series": "Adsorption of SiH2(NHtBu)2 on H-ended (100) faces", "what_changes": "the semiconductor", "about": "These values are gathered from the members' own records, and the series may have further members that aren't given here. A pair of members is compared in the methods that have both. The methods disagree on it if two put it in opposite orders, each by more than any stated margin, and it's otherwise too close to tell if one is within that margin. Signs are counted likewise. A percentage is null where the mean size is within the margin. Agreement between methods doesn't show that they're right.", "quantities": [{"quantity": "adsorption energy, in eV", "methods_and_checks": ["Plane-wave PAW DFT, with one adsorbate in a periodic slab's cell. A learned potential proposed the poses, r²SCAN+rVV10 relaxed the best, and the other functionals took its lowest structure, which they relaxed again on metals and left as it was elsewhere, so another form may be lower in them. Each value is for the lowest structure found in which the adsorbate stays whole, counted from the clean slab and the free adsorbate, and is negative for binding. A member that reacted in every start, or in effect in its lowest structure, is missing. Reactions weren't searched for and no barrier was calculated, so a member with no remark on a lower product may be only metastable too. Members can also differ in their cell, as each one's coverage shows, and unlike surfaces in their slab's thickness and in how fully they're ended."], "members": [{"member": "Si(100)-(2×1), with one H on each dimer atom", "note": "0.4 per nm²; no bond to the surface; its class is unchecked against measurements", "r²SCAN+rVV10": -0.5, "rev-vdW-DF2": -0.51, "RPBE-D3": -0.48, "HSE06-D3": -0.66, "ωB97M-V": -0.64}, {"member": "Si₀.₅Ge₀.₅(100)-(2×1), with one H on each dimer atom", "note": "0.4 per nm²; no bond to the surface; its class is unchecked against measurements", "r²SCAN+rVV10": -0.52, "rev-vdW-DF2": -0.52, "RPBE-D3": -0.51, "HSE06-D3": -0.69, "ωB97M-V": -0.65}, {"member": "Ge(100)-(2×1), with one H on each dimer atom", "note": "0.4 per nm²; no bond to the surface; its class is unchecked against measurements", "r²SCAN+rVV10": -0.54, "rev-vdW-DF2": -0.49, "RPBE-D3": -0.48, "HSE06-D3": -0.71, "ωB97M-V": -0.67}], "agreement": {"margin": 0.05, "all methods": {"on_each_member's_sign": {"agree": 3, "disagree": 0}, "on_each_pair's_order": {"agree": 0, "disagree": 0, "too_close_to_tell": 3}}, "rev-vdW-DF2 against r²SCAN+rVV10": {"on_each_member's_sign": {"agree": 3, "disagree": 0}, "on_each_pair's_order": {"agree": 0, "disagree": 0, "too_close_to_tell": 3}, "mean_difference": 0.0133, "mean_absolute_difference_as_percent_of_the_mean_size": 3.8, "mean_absolute_difference_in_changes_between_members_as_percent_of_their_mean_size": null}, "RPBE-D3 against r²SCAN+rVV10": {"on_each_member's_sign": {"agree": 3, "disagree": 0}, "on_each_pair's_order": {"agree": 0, "disagree": 0, "too_close_to_tell": 3}, "mean_difference": 0.03, "mean_absolute_difference_as_percent_of_the_mean_size": 5.8, "mean_absolute_difference_in_changes_between_members_as_percent_of_their_mean_size": null}, "HSE06-D3 against r²SCAN+rVV10": {"on_each_member's_sign": {"agree": 3, "disagree": 0}, "on_each_pair's_order": {"agree": 0, "disagree": 0, "too_close_to_tell": 3}, "mean_difference": -0.167, "mean_absolute_difference_as_percent_of_the_mean_size": 32.1, "mean_absolute_difference_in_changes_between_members_as_percent_of_their_mean_size": null}, "ωB97M-V against r²SCAN+rVV10": {"on_each_member's_sign": {"agree": 3, "disagree": 0}, "on_each_pair's_order": {"agree": 0, "disagree": 0, "too_close_to_tell": 3}, "mean_difference": -0.133, "mean_absolute_difference_as_percent_of_the_mean_size": 25.6, "mean_absolute_difference_in_changes_between_members_as_percent_of_their_mean_size": null}}}]}